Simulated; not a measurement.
{"formula": "PdRe2O8", "space_group": "P-3", "property": "orbital make-up of the electronic states", "method": {"name": "r²SCAN+rVV10, with Löwdin's projections of the states", "program": "our DFT code", "known_error": "In our tests on 61 crystals, our DFT code and VASP agreed within 0.05 eV on a centre and 1 point on a share nine times in ten, but another choice of orbitals often changes a share by 10 to 60% of itself, and typically moves a centre by 0.1 eV, or by 0.3 for an early metal's d and 0.7 for a metal's p."}, "notes": ["Our DFT code projects the states on free atoms' orbitals, made orthogonal by Löwdin's method, and our own script averages over energy, so counts and shares are approximate.", "A shell's centre is the mean energy of the middle 80% of its filled states, over all its element's atoms, and its marks are the means around their 10% and 90% points. Its count includes its share of the bonds, so a formally empty shell has one too.", "What a shell has below the lowest energy that is counted, as in the 2s bands of N, O and F, is left out, so its count can be short.", "Energies are from the valence-band top, and states are counted down to −12 eV. A shell may have gaps between its marks, so its centre is a mean and needn't be a level. Weight in a distant band can pull a mark far out, and the centre too.", "The shares of the highest filled and the lowest empty state are means over any states that are degenerate with them. Those within 0.3 eV can differ, since a flatter band nearby can outweigh that state.", "The rest of the states lies in shells that aren't named, such as most elements' outer s, or in no orbital, as between the atoms. Most metals' empty p shells aren't projected on, so their neighbours' counts and shares take in part of that weight.", "These states are calculated without spin–orbit coupling, which would split Re 5d.", "The remaining notes are on the crystal's structure and ground state.", "Without a U, the gap in r²SCAN+rVV10 of a compound with moments on an open d shell can be several times too narrow.", "r²SCAN+rVV10 can choose the wrong magnetic order, or give one to a crystal that really has none."], "caution": "The crystal's structure or ground state is in some doubt; see the notes after the results.", "values": {"filled_shells": {"Pd 4d": {"electrons_per_atom": 8.3, "centre_eV": -2.26, "lower_mark_eV": -5.8, "upper_mark_eV": -0.5}, "Re 5d": {"electrons_per_atom": 3.9, "centre_eV": -5.61, "lower_mark_eV": -6.5, "upper_mark_eV": -3.7}, "O 2p": {"electrons_per_atom": 4.7, "centre_eV": -3.6, "lower_mark_eV": -6.2, "upper_mark_eV": -1.6}}, "shares_within_0.3_eV_of_the_valence_band_top_percent": {"Pd 4d": 45, "O 2p": 43, "Re 5d": 5, "the rest": 7}, "shares_within_0.3_eV_of_the_conduction_band_bottom_percent": {"Pd 4d": 54, "O 2p": 21, "Re 5d": 16, "the rest": 8}, "shares_of_the_highest_filled_state_percent": {"O 2p": 46, "Pd 4d": 45, "Re 5d": 3, "the rest": 7}, "shares_of_the_lowest_empty_state_percent": {"Pd 4d": 53, "O 2p": 20, "Re 5d": 18, "the rest": 8}, "other_spins_edge_below_the_valence_band_top_eV": 0.74, "other_spins_edge_above_the_conduction_band_bottom_eV": 1.39, "top_and_bottom_have_opposite_spins": true}, "structure": {"cell": {"a": 5.338, "c": 7.121}, "sites": [["Pd", "1a", 0, 0, 0], ["Re", "2d", "1/3", "2/3", 0.2608], ["O", "2d", "1/3", "2/3", 0.4998], ["O", "6g", 0.0433, 0.344, 0.1791]], "relaxed_in": "r²SCAN+rVV10", "starting_structure": "a guess, made by putting other elements into another crystal's structure, and relaxing or resizing it with learned potentials"}, "ground_state": {"method": "r²SCAN+rVV10", "program": "our DFT code", "energy_above_hull_meV_per_atom": 19, "magnetic_order": "ferromagnetic", "kind_of_order_is_decided_in_this_method": false}, "notes_on_the_results": {"notes": ["The remaining notes are on the crystal's structure and ground state.", "The magnetic order is undecided, since the lowest states are too close to rank with confidence.", "The gap depends on the order: in r²SCAN+rVV10 and on the same k-points, another state, with opposed spins and no net moment, has a gap that is 0.06 eV wider."]}, "run_times": {"this_property": ["Our DFT code, r²SCAN+rVV10 single point with density of states (11 atoms, 144 k-points, 1,152-point k-mesh for the density of states, spin-polarised): 48 s on 16 vCPUs (Intel Xeon)."]}}